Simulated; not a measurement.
{"step": "CCHCHCCHC* → CCHCHC* + CHC*", "face": "C49-TiSi₂(021)", "method": "r²SCAN+rVV10 single points in two plane-wave PAW programs, our DFT code and VASP 6.6.1 (at 600 eV, mostly on its GW or hard potentials, with real-space projectors and from a rough start in RPBE), on a saddle and the minima on its two sides, as rev-vdW-DF2 made them from a learned potential's path. They share the slab of 90 atoms, the k-mesh and the smearing. Both values are without spin, so that they can be compared. rev-vdW-DF2 found no moment at the saddle, though r²SCAN may have a lower, magnetic state. The minima needn't be the lowest states of the reactants and products, and a star marks what is adsorbed. This tests the programs, and says nothing of the functional's own error.", "bonded": {"before": "C to 1 Si and 2 Ti; C to 1 Ti (×2); C to 1 Si and 1 Ti; C to 2 Si and 2 Ti", "top": "C to 1 Si and 2 Ti (×2); C to 1 Si and 1 Ti; C to 1 Ti (×2); C to 2 Si and 2 Ti", "after": "C to 1 Si and 2 Ti (×2); C to 1 Si and 1 Ti; C to 1 Ti (×2); C to 2 Si and 2 Ti"}, "top_above_the_minimum_before_it_eV": {"our DFT code": 1.149, "VASP": 1.143, "difference": "0.006 eV, 0.5% of their mean size"}, "top_above_the_minimum_after_it_eV": {"our DFT code": 0.12, "VASP": 0.117, "difference": "0.003 eV, 2.5% of their mean size"}, "run_times": ["r²SCAN+rVV10 single point on a slab in our DFT code, with a search for lower electronic states, 3 runs (99 atoms): 150 to 522 s each on 16 vCPUs (AMD EPYC, Intel Xeon)."]}